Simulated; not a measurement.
{"material": "Pm-3m Ti₃InN(110) on Fddd RuAl₂(001)", "family": "metals on semiconductors and insulators", "design": {"substrate": "RuAl2", "film": "Ti3InN", "fit": 1}, "method": "One abrupt interface between two stoichiometric slabs in vacuum, at 0 K, with the film strained to the substrate. Indices are on the axes of each space group's standard setting. Each crystal was relaxed beforehand in r²SCAN+rVV10 in VASP. The learned potential PET-MAD ranked its faces and endings, and with D3 chose the arrangement, and but for magnetic metals and some other magnets set the film's thinning and inner displacements and each slab's far face, which DFT holds as they are. r²SCAN+rVV10 in our DFT code (PAW, 480 eV, dipole correction) relaxed up to 6 Å on each side of the interface, and the same atoms of each slab alone, for up to three pairs of endings. The values are those of the pair with the highest work of separation less the cost of its two cuts, which is the potential's less what the bare slabs gain in DFT. Band edges are those of the unstrained bulk crystals in HSE06, plus any spin–orbit shift from r²SCAN in VASP, lined up by the atoms' potentials in each slab's middle, and followed to the interface along any field there.", "check_against_measurements": {"summary": "The barriers were compared with published measurements on 249 pairs, whatever face was measured and with a pair's two barriers related by its measured gap, and were 0.45 eV off for electrons and 0.53 for holes (root mean square), with the largest misses on wide gaps. Their differences between two substrates under one metal beat predicting none, though for electrons only narrowly without the gaps of over 5 eV, but those between two metals on one substrate didn't: they were 0.44 eV off against 0.38, though 70% of those measured at 0.2 eV or more had the right sign. The works were compared with those of 62 pairs, mostly from liquid drops on ceramics or glass and then raised by 28% (the median by which the solid metals' calculated surface energies exceed their liquids' measured surface tensions), and were 0.76 J/m² too high on average, most of all on nitrides, SiC and diamond, and their differences were worse than predicting none (1.04 against 0.54 J/m²). The dipole is unchecked. Where two metals' barriers were calculated to differ by 0.65 eV or more, the measured difference was typically a third of that, so a ranking of metals is the calculation's, and may not hold in real contacts. The 25 electron barriers that were calculated at 0.6 eV or less, with 1.5 eV or more for holes, were 0.5 eV too low on average. About a fifth of the library was added after this comparison: most of its magnets, ordered alloys and semimetals, every crystal of over 24 atoms, and those with Pr, Nd or a noble gas. Eleven electron barriers with those metals, seven of them Cr's, were then 0.77 eV off, or 0.43 without Cr on BN, which was 2.2 eV too low. Three more were stopped unfinished.", "properties": {"electron barrier": {"bar": "missed, with an error in a change of substrate of 0.63 eV, against a bar of 0.40 and 1.31 for predicting no change", "least_change_taken_as_resolved": "0.65 eV"}, "hole barrier": {"bar": "missed, with an error in a change of substrate of 0.80 eV, against a bar of 0.40 and 1.71 for predicting no change", "least_change_taken_as_resolved": "0.8 eV"}}, "failed": {"a barrier's change between two metals on one substrate": "an error of 0.44 eV, against a bar of 0.40 and 0.38 for predicting no change", "work of separation": "an error in a change of 1.04 J/m², against a bar of 0.45 and 0.54 for predicting no change"}}, "known_limit": "Against measurements of liquid metals on crystals with a gap, this method's works of separation did worse than predicting no change. They are those of ideal, clean faces, and can be many times the measured ones, above all on diamond, SiC and nitrides.", "warnings": ["Nothing tests how far the two crystals would react in time, or whether this interface could be grown. Other faces, endings or oxygen contents can give very different values."], "caution": "Some of these results are doubtful; see the notes after them.", "substrate": {"formula": "RuAl2", "space_group": "Fddd", "lattice_lengths_A": [4.699, 7.963, 8.772], "face": "(001)", "cells_in_the_ending": 1, "outer_planes_before_relaxing": "RuAl₂, RuAl₂ at 2.2 Å", "on_the_relaxed_bare_face": "each element's outermost atom lies at a depth of 0.0 Å for Al and 0.1 Å for Ru", "hse06_gap_eV": 0.59, "r2scan_rvv10_gap_without_spin_orbit_coupling_eV": 0.18, "spin_orbit_coupling_included": true, "bare_ionisation_energy_eV": 4.38, "bare_electron_affinity_eV": 3.79}, "film": {"formula": "Ti3InN", "space_group": "Pm-3m", "lattice_lengths_A": [4.179, 4.179, 4.179], "face": "(110)", "cells_in_the_ending": 1, "outer_planes_before_relaxing": "Ti₂, TiInN at 1.5 Å, Ti₂ at 3.0 Å", "on_the_relaxed_bare_face": "each element's outermost atom lies at a depth of 0.0 Å for Ti, 1.2 Å for In and 1.6 Å for N", "note": "The lattice lengths are the unstrained crystal's, and the bare levels the strained film's.", "bare_work_function_eV": 3.58}, "fit": "4 cells of Ti₃InN(110) on 5 of RuAl₂(001), with [001] along [310], in 93.5 Å² and 245 atoms; the film is strained by −1.6% and −3.7% in the plane and +3.2% along its normal", "values": {"electron_barrier_eV": 0.84, "hole_barrier_eV": -0.25, "work_of_separation_J_per_m2": 3.91, "shortest_distance_across_A": 2.36, "interface_dipole_eV": -1.05}, "standard_errors": {"electron_barrier_eV": 0.25, "hole_barrier_eV": 0.25, "interface_dipole_eV": 0.25}, "definitions": {"electron_barrier_eV": "The substrate's conduction edge less the Fermi level.", "hole_barrier_eV": "The Fermi level less the substrate's valence edge.", "work_of_separation_J_per_m2": "The energy to part the interface into two relaxed slabs, with the film still strained.", "shortest_distance_across_A": "The shortest distance between an atom of the substrate and one of the film.", "interface_dipole_eV": "How far joining raises the film's levels against the substrate's, from where a common vacuum level puts them.", "standard_errors": "Rough allowances for tied endings, a field in a slab, charge in r²SCAN's bands or a semimetal's gap on the k-mesh. They aren't statistical, and leave out the method's own error."}, "search": ["the learned potential PET-MAD, with D3's dispersion, relaxed 30 placings of 3 pairs of endings, and has a work of separation of 3.88 J/m² for this one", "RuAl₂ ends, before relaxing and in one cell of its face, in RuAl₂, RuAl₂ at 2.2 Å", "Ti₃InN ends, before relaxing and in one cell of its face, in Ti₂, TiInN at 1.5 Å, Ti₂ at 3.0 Å"], "other_endings": ["in the same DFT with Ti₃InN ending in Ti, TiInN at 1.5 Å, Ti₂ at 3.0 Å (the cut goes through a plane of Ti₂, and leaves it partly filled, with Ti), which ranks 1.24 J/m² behind: electron barrier 0.89 eV, hole barrier −0.30 eV, dipole −1.53 eV and work of separation 2.75 J/m², with a bare work function of 3.15 eV for Ti₃InN and Ti–Ru nearest across (its joined cell's furthest atom, of Ti, moved 0.69 Å; less sure, for charge in r²SCAN's own bands, a negative barrier and states deep in a bare slab's gap)", "in the same DFT with Ti₃InN ending in TiInN, Ti₂ at 1.5 Å, TiInN at 3.0 Å, which ranks 1.26 J/m² behind: electron barrier 0.89 eV, hole barrier −0.30 eV, dipole −0.96 eV and work of separation 2.67 J/m², with a bare work function of 3.72 eV for Ti₃InN and Ti–Ru nearest across (its joined cell's furthest atom, of Ti, moved 0.39 Å; less sure, for charge in r²SCAN's own bands, a negative barrier and states deep in a bare slab's gap)"], "bonding": "shortest distance across 2.36 Å (Ti–Ru, the film's atom first); contacts within 1.17 times their covalent radii and 0.7 Å of both atoms' shortest: Ti–Ru 9.6 per nm² at 2.36–3.19 Å, Ti–Al 24.6 per nm² at 2.58–3.28 Å, In–Al 1.1 per nm² at 3.01 Å", "structure": {"cell_A": [[-7.011, 4.047, 0.0], [-9.092, -8.094, 0.0], [0.0, 0.0, 48.0]], "symbols": "Ru Al Al Ru Al Al Ru Al Al Ru Al Al Ru Al Al Ru Al Al Ru Al Al Ru Al Al Ru Al Al Ru Al Al Ru Al Al Ru Al Al Ru Al Al Ru Al Al Ru Al Al Ru Al Al Ru Al Al Ru Al Al Ru Al Al Ru Al Al Ru Al Al Ru Al Al Ru Al Al Ru Al Al Ru Al Al Ru Al Al Ru Al Al Ru Al Al Ru Al Al Ru Al Al Ru Al Al Ru Al Al Ru Al Al Ru Al Al Ru Al Al Ru Al Al Ru Al Al Ru Al Al Ru Al Al Ru Al Al Ru Al Al Ru Al Al Ru Al Al Ru Al Al Ru Al Al Ru Al Al Ru Al Al Ru Al Al Ru Al Al Ru Al Al Ru Al Al Ru Al Al Ru Al Al Ru Al Al Ru Al Al Ti In N Ti Ti Ti In N Ti Ti Ti In N Ti Ti Ti In N Ti Ti Ti In N Ti Ti Ti In N Ti Ti Ti In N Ti Ti Ti In N Ti Ti Ti In N Ti Ti Ti In N Ti Ti Ti In N Ti Ti Ti In N Ti Ti Ti In N Ti Ti Ti In N Ti Ti Ti In N Ti Ti Ti In N Ti Ti", "substrate_atoms": 165, "positions_from_the_learned_potential_A": [[-10.36, -2.03, 6.75], [-7.99, -3.39, 6.56], [-8.12, -0.66, 6.55], [-11.48, -4.05, 8.9], [-9.22, -2.73, 8.82], [-6.89, -1.33, 8.82], [-9.17, -4.05, 11.06], [-9.19, -1.34, 11.03], [-6.91, -2.71, 11.03], [-8.05, -2.02, 13.22], [-5.79, -0.69, 13.22], [-10.31, -3.36, 13.22], [-10.36, -2.02, 15.41], [-8.0, -3.36, 15.41], [-8.11, -0.69, 15.41], [-11.48, -4.05, 17.6], [-9.22, -2.72, 17.6], [-6.88, -1.33, 17.6], [-9.17, -4.05, 19.8], [-9.19, -1.33, 19.8], [-6.91, -2.72, 19.8], [-8.05, -2.02, 21.99], [-5.79, -0.69, 21.99], [-10.31, -3.36, 21.99], [-10.38, -2.03, 24.14], [-7.97, -3.37, 24.14], [-8.08, -0.7, 24.16], [-11.49, -4.02, 26.38], [-9.23, -2.79, 26.25], [-6.89, -1.44, 26.37], [-9.2, -3.89, 28.58], [-9.2, -1.24, 28.24], [-6.86, -2.63, 29.0], [-8.13, 2.02, 6.75], [-5.76, 0.65, 6.56], [-5.88, 3.39, 6.55], [-9.25, -0.0, 8.9], [-6.99, 1.32, 8.82], [-13.75, -5.37, 8.82], [-6.94, -0.0, 11.06], [-6.96, 2.71, 11.03], [-4.68, 1.33, 11.03], [-5.82, 2.02, 13.22], [-12.65, -4.74, 13.22], [-8.07, 0.69, 13.22], [-8.13, 2.02, 15.41], [-5.76, 0.69, 15.41], [-5.87, 3.36, 15.41], [-9.25, 0.0, 17.6], [-6.99, 1.33, 17.6], [-13.74, -5.38, 17.6], [-6.93, 0.0, 19.8], [-6.96, 2.72, 19.8], [-4.68, 1.33, 19.8], [-5.82, 2.02, 21.99], [-12.65, -4.74, 21.99], [-8.07, 0.69, 21.99], [-8.12, 2.05, 24.16], [-5.76, 0.71, 24.15], [-5.87, 3.36, 24.23], [-9.24, 0.04, 26.22], [-6.97, 1.35, 26.33], [-13.73, -5.39, 26.46], [-6.96, -0.06, 28.41], [-7.13, 2.7, 28.65], [-4.73, 1.2, 28.75], [-5.74, -2.03, 6.75], [-10.38, 0.65, 6.56], [-3.49, -0.66, 6.55], [-6.86, -4.05, 8.9], [-4.6, -2.73, 8.82], [-2.27, -1.33, 8.82], [-11.56, -0.0, 11.06], [-4.57, -1.34, 11.03], [-9.3, 1.33, 11.03], [-3.43, -2.02, 13.22], [-1.17, -0.69, 13.22], [-5.69, -3.36, 13.22], [-5.74, -2.02, 15.41], [-10.39, 0.69, 15.41], [-3.48, -0.69, 15.41], [-6.86, -4.05, 17.6], [-4.6, -2.72, 17.6], [-2.26, -1.33, 17.6], [-4.55, -4.05, 19.8], [-4.57, -1.33, 19.8], [-9.3, 1.33, 19.8], [-3.43, -2.02, 21.99], [-1.17, -0.69, 21.99], [-5.69, -3.36, 21.99], [-5.75, -2.01, 24.12], [-10.35, 0.69, 24.09], [-3.45, -0.69, 24.21], [-6.87, -4.05, 26.35], [-4.6, -2.78, 26.16], [-2.26, -1.43, 26.5], [-4.51, -3.94, 28.37], [-4.62, -1.4, 28.23], [-9.34, 1.27, 29.15], [-3.51, 2.02, 6.75], [-1.14, 0.65, 6.56], [-10.35, -4.71, 6.55], [-4.63, -0.0, 8.9], [-2.36, 1.32, 8.82], [-9.13, -5.37, 8.82], [-2.31, -0.0, 11.06], [-11.42, -5.38, 11.03], [-9.15, -6.76, 11.03], [-10.29, -6.07, 13.22], [-8.03, -4.74, 13.22], [-3.45, 0.69, 13.22], [-12.6, -6.07, 15.41], [-10.23, -7.4, 15.41], [-10.34, -4.74, 15.41], [-4.62, 0.0, 17.6], [-2.37, 1.33, 17.6], [-9.11, -5.38, 17.6], [-2.31, 0.0, 19.8], [-11.43, -5.38, 19.8], [-9.15, -6.76, 19.8], [-10.29, -6.07, 21.99], [-8.03, -4.74, 21.99], [-3.45, 0.69, 21.99], [-12.59, -6.06, 24.18], [-10.21, -7.41, 24.19], [-10.32, -4.75, 24.23], [-4.65, 0.05, 26.3], [-2.38, 1.29, 26.35], [-9.12, -5.45, 26.54], [-2.41, 0.01, 28.59], [-11.47, -5.32, 28.49], [-9.15, -6.8, 29.05], [-7.97, -6.07, 6.75], [-12.62, -3.39, 6.56], [-5.73, -4.71, 6.55], [-7.01, 4.04, 8.9], [-13.84, -2.73, 8.82], [-11.52, -1.33, 8.82], [-13.79, -4.05, 11.06], [-6.8, -5.38, 11.03], [-11.54, -2.71, 11.03], [-12.67, -2.02, 13.22], [-10.42, -0.69, 13.22], [-14.93, -3.36, 13.22], [-7.97, -6.07, 15.41], [-12.62, -3.36, 15.41], [-5.72, -4.74, 15.41], [0.0, 0.0, 17.6], [-13.85, -2.72, 17.6], [-11.5, -1.33, 17.6], [-13.79, -4.05, 19.8], [-6.8, -5.38, 19.8], [-11.53, -2.72, 19.8], [-12.67, -2.02, 21.99], [-10.42, -0.69, 21.99], [-14.93, -3.36, 21.99], [-7.99, -6.07, 24.2], [-12.63, -3.36, 24.19], [-5.71, -4.75, 24.19], [-9.11, -8.08, 26.45], [-13.85, -2.69, 26.41], [-11.49, -1.4, 26.39], [-13.8, -3.99, 28.62], [-6.88, -5.21, 28.65], [-11.47, -2.59, 28.82], [-9.73, 0.39, 41.45], [-11.13, -2.14, 41.28], [-7.97, -0.63, 41.17], [-8.7, -1.93, 39.87], [-7.27, 0.69, 39.87], [-11.14, -2.14, 38.31], [-9.73, 0.39, 38.3], [-9.38, -3.15, 38.31], [-7.28, 0.65, 36.79], [-8.68, -1.89, 36.79], [-9.77, 0.37, 35.27], [-11.14, -2.15, 35.3], [-7.99, -0.59, 35.27], [-8.65, -1.89, 33.74], [-7.37, 0.73, 33.73], [-11.13, -2.16, 32.46], [-9.71, 0.47, 32.23], [-9.37, -3.18, 32.21], [-6.93, 0.61, 30.69], [-9.05, -1.8, 30.73], [-6.23, -1.64, 41.45], [-7.63, -4.16, 41.28], [-4.47, -2.65, 41.17], [-5.19, -3.96, 39.87], [-3.76, -1.33, 39.87], [-7.63, -4.16, 38.31], [-6.23, -1.63, 38.3], [-5.88, -5.17, 38.31], [-3.77, -1.37, 36.79], [-5.18, -3.92, 36.79], [-6.23, -1.59, 35.27], [-7.6, -4.14, 35.28], [-4.49, -2.62, 35.26], [-5.22, -3.87, 33.71], [-3.69, -1.41, 33.7], [-7.62, -4.16, 31.75], [-6.31, -1.68, 32.28], [-5.92, -5.22, 32.23], [-4.11, -1.16, 30.74], [-4.98, -4.25, 30.66], [-12.52, -4.67, 41.45], [-4.83, 0.9, 41.28], [-10.76, -5.68, 41.17], [-2.4, 1.1, 39.87], [-10.06, -4.37, 39.87], [-4.84, 0.9, 38.31], [-12.53, -4.67, 38.3], [-3.08, -0.11, 38.31], [-10.07, -4.41, 36.79], [-2.38, 1.14, 36.79], [-12.51, -4.68, 35.34], [-4.82, 0.91, 35.3], [-10.77, -5.7, 35.27], [-2.23, 1.04, 33.74], [-9.94, -4.49, 33.75], [-4.85, 0.86, 32.51], [-12.49, -4.71, 32.57], [-3.04, -0.12, 32.17], [-10.34, -4.29, 30.75], [-2.74, 1.29, 30.73], [-9.02, -6.7, 41.45], [-1.33, -1.12, 41.28], [-14.27, -3.66, 41.17], [-5.91, 3.13, 39.87], [-13.57, -2.35, 39.87], [-1.33, -1.13, 38.31], [-9.02, -6.69, 38.3], [-6.59, 1.91, 38.31], [-13.58, -2.38, 36.79], [-5.89, 3.17, 36.79], [-9.01, -6.69, 35.34], [-1.33, -1.14, 35.34], [-14.28, -3.67, 35.28], [-6.03, 3.28, 33.73], [-13.71, -2.34, 33.76], [-1.31, -1.11, 31.51], [-9.04, -6.69, 32.05], [-6.58, 1.98, 32.2], [-13.36, -2.67, 30.83], [-5.48, 2.99, 30.77]], "relaxed_positions_A": [[-10.36, -2.03, 6.75], [-7.99, -3.39, 6.56], [-8.12, -0.66, 6.55], [-11.48, -4.05, 8.9], [-9.22, -2.73, 8.82], [-6.89, -1.33, 8.82], [-9.17, -4.05, 11.06], [-9.19, -1.34, 11.03], [-6.91, -2.71, 11.03], [-8.05, -2.02, 13.22], [-5.79, -0.69, 13.22], [-10.31, -3.36, 13.22], [-10.36, -2.02, 15.41], [-8.0, -3.36, 15.41], [-8.11, -0.69, 15.41], [-11.48, -4.05, 17.6], [-9.22, -2.72, 17.6], [-6.88, -1.33, 17.6], [-9.17, -4.05, 19.8], [-9.19, -1.33, 19.8], [-6.91, -2.72, 19.8], [-8.05, -2.02, 21.99], [-5.79, -0.69, 21.99], [-10.31, -3.36, 21.99], [-10.37, -2.03, 24.17], [-7.97, -3.37, 24.15], [-8.07, -0.7, 24.18], [-11.48, -4.04, 26.41], [-9.23, -2.82, 26.28], [-6.9, -1.45, 26.39], [-9.23, -3.9, 28.67], [-9.25, -1.26, 28.27], [-6.9, -2.64, 28.98], [-8.13, 2.02, 6.75], [-5.76, 0.65, 6.56], [-5.88, 3.39, 6.55], [-9.25, -0.0, 8.9], [-6.99, 1.32, 8.82], [-13.75, -5.37, 8.82], [-6.94, -0.0, 11.06], [-6.96, 2.71, 11.03], [-4.68, 1.33, 11.03], [-5.82, 2.02, 13.22], [-12.65, -4.74, 13.22], [-8.07, 0.69, 13.22], [-8.13, 2.02, 15.41], [-5.76, 0.69, 15.41], [-5.87, 3.36, 15.41], [-9.25, 0.0, 17.6], [-6.99, 1.33, 17.6], [-13.74, -5.38, 17.6], [-6.93, 0.0, 19.8], [-6.96, 2.72, 19.8], [-4.68, 1.33, 19.8], [-5.82, 2.02, 21.99], [-12.65, -4.74, 21.99], [-8.07, 0.69, 21.99], [-8.11, 2.05, 24.19], [-5.75, 0.71, 24.15], [-5.86, 3.36, 24.23], [-9.24, 0.04, 26.27], [-6.97, 1.33, 26.34], [-13.73, -5.4, 26.47], [-6.99, -0.08, 28.45], [-7.15, 2.68, 28.64], [-4.76, 1.21, 28.77], [-5.74, -2.03, 6.75], [-10.38, 0.65, 6.56], [-3.49, -0.66, 6.55], [-6.86, -4.05, 8.9], [-4.6, -2.73, 8.82], [-2.27, -1.33, 8.82], [-11.56, -0.0, 11.06], [-4.57, -1.34, 11.03], [-9.3, 1.33, 11.03], [-3.43, -2.02, 13.22], [-1.17, -0.69, 13.22], [-5.69, -3.36, 13.22], [-5.74, -2.02, 15.41], [-10.39, 0.69, 15.41], [-3.48, -0.69, 15.41], [-6.86, -4.05, 17.6], [-4.6, -2.72, 17.6], [-2.26, -1.33, 17.6], [-4.55, -4.05, 19.8], [-4.57, -1.33, 19.8], [-9.3, 1.33, 19.8], [-3.43, -2.02, 21.99], [-1.17, -0.69, 21.99], [-5.69, -3.36, 21.99], [-5.75, -2.01, 24.15], [-10.34, 0.69, 24.11], [-3.45, -0.69, 24.21], [-6.87, -4.07, 26.39], [-4.59, -2.79, 26.19], [-2.26, -1.42, 26.5], [-4.54, -3.95, 28.43], [-4.66, -1.4, 28.27], [-9.37, 1.26, 29.08], [-3.51, 2.02, 6.75], [-1.14, 0.65, 6.56], [-10.35, -4.71, 6.55], [-4.63, -0.0, 8.9], [-2.36, 1.32, 8.82], [-9.13, -5.37, 8.82], [-2.31, -0.0, 11.06], [-11.42, -5.38, 11.03], [-9.15, -6.76, 11.03], [-10.29, -6.07, 13.22], [-8.03, -4.74, 13.22], [-3.45, 0.69, 13.22], [-12.6, -6.07, 15.41], [-10.23, -7.4, 15.41], [-10.34, -4.74, 15.41], [-4.62, 0.0, 17.6], [-2.37, 1.33, 17.6], [-9.11, -5.38, 17.6], [-2.31, 0.0, 19.8], [-11.43, -5.38, 19.8], [-9.15, -6.76, 19.8], [-10.29, -6.07, 21.99], [-8.03, -4.74, 21.99], [-3.45, 0.69, 21.99], [-12.59, -6.06, 24.2], [-10.21, -7.41, 24.19], [-10.31, -4.75, 24.23], [-4.66, 0.04, 26.34], [-2.38, 1.27, 26.38], [-9.13, -5.46, 26.56], [-2.44, -0.03, 28.68], [-11.5, -5.34, 28.51], [-9.15, -6.81, 29.07], [-7.97, -6.07, 6.75], [-12.62, -3.39, 6.56], [-5.73, -4.71, 6.55], [-7.01, 4.04, 8.9], [-13.84, -2.73, 8.82], [-11.52, -1.33, 8.82], [-13.79, -4.05, 11.06], [-6.8, -5.38, 11.03], [-11.54, -2.71, 11.03], [-12.67, -2.02, 13.22], [-10.42, -0.69, 13.22], [-14.93, -3.36, 13.22], [-7.97, -6.07, 15.41], [-12.62, -3.36, 15.41], [-5.72, -4.74, 15.41], [0.0, 0.0, 17.6], [-13.85, -2.72, 17.6], [-11.5, -1.33, 17.6], [-13.79, -4.05, 19.8], [-6.8, -5.38, 19.8], [-11.53, -2.72, 19.8], [-12.67, -2.02, 21.99], [-10.42, -0.69, 21.99], [-14.93, -3.36, 21.99], [-7.98, -6.07, 24.22], [-12.62, -3.37, 24.19], [-5.7, -4.75, 24.2], [-9.11, -8.09, 26.49], [-13.84, -2.71, 26.43], [-11.49, -1.4, 26.4], [-13.78, -4.03, 28.69], [-6.9, -5.24, 28.64], [-11.5, -2.59, 28.8], [-9.79, 0.36, 41.53], [-11.19, -2.16, 41.36], [-8.03, -0.65, 41.25], [-8.76, -1.96, 39.95], [-7.33, 0.67, 39.95], [-11.2, -2.16, 38.39], [-9.8, 0.37, 38.38], [-9.44, -3.17, 38.39], [-7.34, 0.63, 36.87], [-8.74, -1.92, 36.87], [-9.83, 0.32, 35.31], [-11.2, -2.18, 35.36], [-8.04, -0.63, 35.32], [-8.66, -1.98, 33.82], [-7.46, 0.72, 33.81], [-11.2, -2.15, 32.54], [-9.78, 0.45, 32.22], [-9.44, -3.19, 32.27], [-7.01, 0.58, 30.73], [-9.06, -1.85, 30.77], [-6.29, -1.66, 41.53], [-7.69, -4.18, 41.36], [-4.53, -2.67, 41.25], [-5.25, -3.98, 39.95], [-3.82, -1.36, 39.95], [-7.69, -4.19, 38.39], [-6.29, -1.66, 38.38], [-5.94, -5.19, 38.39], [-3.84, -1.4, 36.87], [-5.24, -3.94, 36.87], [-6.26, -1.59, 35.31], [-7.68, -4.16, 35.4], [-4.54, -2.66, 35.32], [-5.34, -3.88, 33.79], [-3.71, -1.44, 33.8], [-7.7, -4.24, 31.72], [-6.35, -1.72, 32.26], [-5.98, -5.24, 32.32], [-4.1, -1.16, 30.77], [-5.09, -4.23, 30.71], [-12.59, -4.7, 41.53], [-4.89, 0.87, 41.36], [-10.83, -5.71, 41.25], [-2.46, 1.08, 39.95], [-10.12, -4.39, 39.95], [-4.9, 0.87, 38.39], [-12.59, -4.69, 38.38], [-3.15, -0.13, 38.39], [-10.13, -4.43, 36.87], [-2.45, 1.12, 36.87], [-12.58, -4.7, 35.36], [-4.88, 0.89, 35.36], [-10.83, -5.71, 35.32], [-2.29, 1.0, 33.8], [-9.96, -4.54, 33.79], [-4.93, 0.84, 32.57], [-12.57, -4.72, 32.58], [-3.1, -0.16, 32.24], [-10.42, -4.26, 30.8], [-2.78, 1.26, 30.79], [-9.08, -6.72, 41.53], [-1.39, -1.15, 41.36], [-14.33, -3.69, 41.25], [-5.97, 3.1, 39.95], [-13.63, -2.37, 39.95], [-1.39, -1.15, 38.39], [-9.08, -6.71, 38.38], [-6.65, 1.89, 38.39], [-13.64, -2.41, 36.87], [-5.95, 3.14, 36.87], [-9.08, -6.71, 35.41], [-1.4, -1.17, 35.43], [-14.35, -3.69, 35.34], [-6.11, 3.24, 33.81], [-13.81, -2.34, 33.84], [-1.34, -1.1, 31.48], [-9.11, -6.72, 32.08], [-6.67, 1.94, 32.28], [-13.41, -2.66, 30.85], [-5.6, 2.99, 30.81]], "largest_force_eV_per_A": 0.071}, "notes_on_the_results": {"warnings": ["Alone, the slab of RuAl₂ has states deep in its gap, as a face that isn't fully reconstructed does. Its bare levels, the dipole and the work may therefore be far from a real surface's, and so may the line-up where the crystals hardly bond.", "The Fermi level has reached r²SCAN's own valence band, whose carriers hold it back, so the barriers are less sure. The edges are read just behind the relaxed atoms.", "A negative barrier's size isn't reliable, since the edges were corrected after the charge had settled, and the k-mesh misses the band's extremum. It means that there is little or no barrier, and that the other is about the gap."]}, "run_times": ["structure search with the learned potential PET-MAD and D3 (245 atoms): 761 s on 16 vCPUs (AMD EPYC).", "r²SCAN+rVV10 potentials and edges of a bulk crystal in our DFT code (6 atoms): 6 s on 16 vCPUs (AMD EPYC).", "HSE06 band edges of a bulk crystal in our DFT code (6 atoms): 12 s on 16 vCPUs (Intel Xeon).", "r²SCAN+rVV10 relaxation of a slab in our DFT code, 7 runs (80 to 245 atoms): 108 to 2,079 s each on 16 vCPUs (AMD EPYC, Intel Xeon).", "r²SCAN+rVV10 single point of a slab in our DFT code, 3 runs (245 atoms): 373 to 610 s each on 60 vCPUs (AMD EPYC, Intel Xeon).", "r²SCAN+rVV10 single point of a slab in our DFT code, 4 runs (80 to 165 atoms): 99 to 343 s each on 16 vCPUs (AMD EPYC, Intel Xeon)."]}